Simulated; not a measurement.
{"material": "amorphous Ge₂₉Sb₂₄Te₄₇", "family": "chalcogenide glasses", "design": {"Ge": 29, "As": 0, "Sb": 24, "Si": 0, "Ga": 0, "chalcogens": {"Te": 100}}, "nominal_atomic_percent": {"Ge": 29, "Sb": 24, "Te": 47.0}, "method": "One small cell of this glass, which a learned potential quenched from the melt. r²SCAN-D3 in the DFT code relaxed the atoms without spin, in a cell whose volume the potential had set, and HSE06 was run on the result. A gap lies between a cell's highest filled and lowest empty levels at Γ. The gap without tail states leaves about four orbitals per hundred atoms out of each band. The formation energy is from the elements' crystals, with no correction. The quench is many orders of magnitude faster than any real melt's, and the glass has no hydrogen or pores, so a deposited film may be denser or lighter. This composition may crystallise or unmix when it is really melted. In tests r²SCAN-D3 lowered the potential's resting cells by 20 to 75 meV/atom, so the potential's structures are approximate.", "check_against_measurements": "None of these values has been checked against measurements.", "atoms_in_the_cell": {"Ge": 24, "Sb": 20, "Te": 39}, "shows_crystalline_order": false, "formation_energy_ev_per_atom": 0.035, "r2scan_gap_ev": 0.57, "r2scan_gap_without_tail_states_ev": 0.976, "hse06_gap_ev": 0.808, "hse06_gap_without_tail_states_ev": 1.239, "relaxation": {"converged": true, "steps": 26, "energy_change_ev": -2.522, "largest_force_left_ev_per_angstrom": 0.069}, "structure_from_the_learned_potential": {"cubic_cell_side_angstrom": 13.84, "positions_angstrom": {"Ge": [[8.299, 5.486, 5.627], [0.506, 7.089, 10.0], [4.121, 13.151, 7.881], [2.642, 10.081, 5.38], [2.806, 4.002, 9.829], [9.42, 9.312, 4.466], [6.902, 4.608, 9.717], [11.557, 8.502, 3.247], [10.224, 12.353, 7.356], [10.829, 5.463, 8.712], [12.129, 1.911, 6.178], [7.91, 13.248, 7.416], [9.165, 10.658, 1.198], [12.074, 12.976, 8.912], [2.824, 0.821, 11.816], [7.858, 1.721, 6.62], [11.337, 3.089, 0.78], [8.513, 12.426, 13.445], [8.211, 5.544, 11.754], [13.058, 2.811, 10.15], [1.777, 10.403, 1.449], [3.556, 2.801, 4.727], [6.12, 3.065, 7.775], [0.06, 7.399, 6.555]], "Sb": [[9.275, 2.009, 10.954], [8.185, 8.09, 0.818], [3.842, 8.01, 6.738], [7.467, 2.158, 4.011], [5.943, 11.845, 6.242], [6.056, 11.231, 10.75], [9.533, 0.379, 2.997], [13.713, 11.253, 11.996], [4.643, 5.048, 13.112], [12.083, 8.462, 9.51], [12.118, 8.859, 12.405], [0.096, 12.018, 2.921], [1.199, 2.206, 1.387], [3.768, 7.405, 2.676], [11.413, 0.045, 11.322], [0.671, 7.243, 12.75], [2.242, 9.675, 12.635], [13.752, 10.819, 9.151], [13.302, 4.187, 4.472], [5.19, 1.419, 1.05]], "Te": [[8.287, 6.471, 8.269], [10.058, 2.715, 7.811], [5.092, 0.54, 4.18], [2.842, 13.653, 0.572], [0.016, 9.813, 4.937], [2.041, 12.401, 6.429], [10.729, 4.642, 11.506], [8.356, 8.177, 11.787], [9.934, 9.771, 7.012], [7.436, 7.616, 4.161], [1.828, 5.817, 5.179], [6.982, 13.823, 9.8], [4.671, 6.033, 10.088], [3.971, 10.344, 3.056], [10.458, 3.201, 3.387], [0.487, 4.828, 8.596], [3.905, 3.855, 2.04], [12.667, 0.699, 0.872], [5.968, 11.939, 13.511], [11.824, 10.717, 1.5], [8.115, 11.424, 3.466], [10.657, 6.817, 1.286], [8.737, 1.191, 0.021], [1.091, 1.542, 4.185], [0.993, 7.891, 2.025], [5.61, 4.818, 5.886], [3.402, 12.21, 10.287], [13.487, 4.743, 1.596], [9.755, 11.555, 11.287], [6.064, 9.517, 7.834], [5.181, 2.185, 11.984], [11.418, 13.283, 5.177], [2.416, 8.707, 9.128], [0.034, 0.975, 8.129], [11.58, 6.437, 5.493], [1.239, 3.193, 12.03], [3.669, 2.028, 7.972], [7.303, 4.791, 0.255], [4.742, 7.931, 0.064]]}}, "structure_relaxed_by_dft": {"cubic_cell_side_angstrom": 13.84, "positions_angstrom": {"Ge": [[8.152, 5.468, 5.689], [1.226, 7.048, 10.08], [4.221, 13.328, 7.989], [2.777, 10.348, 5.408], [2.159, 4.777, 9.419], [9.503, 9.137, 4.399], [6.995, 4.852, 9.59], [11.706, 8.326, 3.124], [10.169, 12.24, 7.23], [11.027, 5.608, 8.402], [12.255, 1.788, 6.249], [7.891, 13.199, 7.377], [9.105, 10.591, 1.26], [11.904, 12.558, 8.988], [2.727, 1.171, 11.408], [7.789, 1.687, 6.639], [11.243, 3.274, 0.904], [8.535, 12.498, 13.637], [8.41, 5.418, 11.634], [13.022, 2.52, 10.286], [1.584, 10.345, 1.57], [3.43, 2.819, 4.738], [6.1, 3.104, 7.904], [13.801, 7.45, 6.603]], "Sb": [[9.262, 1.959, 10.839], [8.1, 7.8, 0.787], [3.96, 8.147, 6.578], [7.267, 2.25, 4.063], [5.815, 11.964, 6.248], [6.272, 11.265, 10.755], [9.437, 0.559, 3.094], [13.441, 11.0, 11.877], [4.614, 5.15, 13.079], [12.581, 7.839, 9.482], [12.338, 8.368, 12.413], [13.716, 11.935, 2.96], [1.074, 2.209, 1.339], [4.035, 7.772, 2.685], [11.349, 13.743, 11.339], [1.284, 7.409, 12.795], [2.23, 10.151, 12.763], [13.685, 10.516, 9.008], [13.371, 4.115, 4.458], [5.043, 1.328, 0.878]], "Te": [[8.219, 6.733, 8.187], [9.98, 2.604, 7.729], [4.946, 0.587, 4.325], [2.612, 13.791, 0.217], [0.073, 10.082, 5.243], [2.063, 12.523, 6.666], [10.826, 4.389, 11.559], [8.551, 8.015, 11.751], [10.136, 9.651, 6.957], [7.356, 7.577, 4.181], [1.738, 5.829, 5.425], [7.049, 0.021, 9.767], [4.973, 6.272, 10.477], [3.921, 10.667, 2.901], [10.342, 3.196, 3.553], [13.572, 4.124, 8.203], [3.943, 3.749, 2.11], [12.474, 0.834, 0.723], [5.964, 11.991, 13.497], [11.859, 10.519, 1.269], [8.161, 11.299, 3.602], [10.617, 6.654, 1.382], [8.646, 1.347, 13.801], [1.004, 1.414, 4.089], [1.183, 7.861, 2.408], [5.491, 4.841, 6.067], [3.626, 12.208, 10.309], [13.479, 4.811, 1.691], [9.609, 11.495, 11.471], [6.264, 9.568, 7.651], [5.142, 2.237, 11.977], [11.295, 13.28, 5.108], [2.761, 8.882, 9.003], [13.706, 0.533, 8.295], [11.506, 6.367, 5.669], [1.248, 3.634, 11.823], [3.653, 2.122, 8.292], [7.395, 4.814, 0.195], [4.805, 8.017, 13.825]]}}, "run_times": ["a learned potential's quench at 0.5 K/ps in LAMMPS, 4 melts to a run, 4 runs (400 atoms): 8,919 to 9,056 s each on 4 vCPUs (AMD EPYC).", "a learned potential's quench of 6 small cells in LAMMPS (83 atoms): 230 s on 4 vCPUs (AMD EPYC).", "r²SCAN-D3 relaxation, 6 runs (83 atoms): 94 to 414 s each on 16 vCPUs (AMD EPYC).", "r²SCAN-D3 single point, 6 runs (83 atoms): 10 to 18 s each on 16 vCPUs (AMD EPYC, Intel Xeon).", "HSE06 single point, 6 runs (83 atoms): 29 to 110 s each on 16 vCPUs (AMD EPYC, Intel Xeon)."]}